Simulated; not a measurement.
{"formula": "AcIF2", "space_group": "P-3m1", "property": "effective masses", "method": {"name": "r²SCAN+rVV10 without spin–orbit coupling or phonons, as the bare bands' conductivity masses, averaged over each edge's carriers at 300 K", "program": "The DFT code and BoltzTraP2 26.3.1", "known_error": "In our tests against HSE06 with spin–orbit coupling, r²SCAN's mean masses were 8% off for the electrons of 12 semiconductors and 13% off for the holes of nine, which were mostly too light."}, "notes": ["A carrier's mass is the harmonic mean over directions.", "The distance to the next band is the least at one k-point, among the states within 0.1 eV of the edge.", "Spin–orbit coupling on its heavy atoms can change the masses markedly.", "Spin–orbit coupling splits a degenerate valence top, and can make the holes' density-of-states mass lighter.", "Values are capped at 50 mₑ. A heavier mass is only rough, and the interpolation's noise can make it far too light.", "The remaining notes are on the crystal's structure and ground state.", "The gap of a halide in r²SCAN+rVV10 is typically 25 to 35% too narrow, by our tests.", "With spin–orbit coupling a gap in r²SCAN+rVV10 is usually too narrow, so it needn't be nearer the real one than the gap without."], "caution": "Some of these results are doubtful; see the notes after them.", "values": {"electron_mass_mₑ": 0.79, "electron_masses_by_direction_mₑ": {"in the ab plane": 0.69, "along c": 1.1}, "electron_density_of_states_mass_mₑ": 1.8, "effective_density_of_conduction_states_at_300_K_per_cm3": 6.3e+19, "conduction_bottom_at": "M", "distance_to_the_next_conduction_band_eV": 0.31, "hole_mass_mₑ": 2.0, "hole_masses_by_direction_mₑ": {"in the ab plane": 1.3, "along c": "over 50"}, "hole_density_of_states_mass_mₑ": 4.3, "effective_density_of_valence_states_at_300_K_per_cm3": 2.2e+20, "valence_top_at": "A", "distance_to_the_next_valence_band_eV": 0.0}, "structure": {"cell": {"a": 4.344, "c": 11.736}, "sites": [["Ac", "2d", "1/3", "2/3", 0.1545], ["I", "2d", "1/3", "2/3", 0.6469], ["F", "2c", 0, 0, 0.1358], ["F", "2d", "1/3", "2/3", 0.941]], "relaxed_in": "r²SCAN+rVV10", "starting_structure": "a guess, made by putting other elements into another crystal's structure, and relaxing or resizing it with learned potentials"}, "ground_state": {"method": "r²SCAN+rVV10", "program": "dft", "energy_above_hull_meV_per_atom": 0, "magnetic_order": "none"}, "notes_on_the_results": {"notes": ["Holes, whose edge lies at A: 1.31 mₑ in the ab plane and 420 along c, with a harmonic mean of 1.96. Their density-of-states mass, with all bands and valleys, is 4.26 mₑ. Two bands meet at the edge, to within 5 meV.", "HSE06 puts the conduction bottom at Γ, so the electrons' masses may differ from these.", "HSE06 puts the valence top at Γ, so the holes' masses may differ from these."]}, "run_times": {"this_property": ["r²SCAN+rVV10 single point with band energies (8 atoms, 54 k-points, bands at 50 k-points): 39 s on 4 vCPUs (Intel Xeon).", "r²SCAN+rVV10 single point with band energies, 4 runs (8 atoms, 54 k-points): from 8 s (bands at 198 k-points) to 23 s (bands at 320 k-points) on 16 vCPUs, summing to 60 s.", "BoltzTraP2, band interpolation and Boltzmann transport (8 atoms, 7 bands, 468 irreducible k-points): 7 s on 4 vCPUs (Intel Xeon).", "Together these used 19 vCPU-minutes."]}}